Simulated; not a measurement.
{"film": "amorphous In–Zn oxide (In:Zn = 5:1)", "defect": "an oxygen vacancy", "series": "Oxygen vacancies in amorphous In–Zn oxide (In:Zn = 5:1), from site to site", "method": "Plane-wave PAW DFT in our DFT code, at the one k-point (¼, ¼, ¼) and at the film's own fixed lattice. r²SCAN found the structures, with the middle of a smooth cutoff at 330 eV in the searches and then at 540 eV. HSE06, DD-PBE0 and HISS are single points at those structures, at 510 eV. DD-PBE0 has 1/ε∞ = 0.244 of exact exchange, by the film's calculated ε∞, and HISS is a double range-separated hybrid. An even number of electrons was relaxed without spin, and then tested for a lower magnetic state in r²SCAN, but in the hybrids only at saddles with a narrow gap. \"HSE06, relaxed\" is no single point, but has each structure converged again in HSE06. At each charge DFT relaxed starting structures about the site, and for a full shell that stayed there a learned potential proposed more. The lowest form at the site was taken, which needn't be the lowest in the cell. Where hops were searched, it then settled, step by step, into any lower minimum that it reaches with its electrons kept, either over less than 0.2 eV or, if that minimum is no hop away, by a way no higher than its lowest hop. Values are for the settled form unless they say otherwise. A vacancy lies at that O site of the perfect film which is left over when all O are matched to those by the least movement, so it can move while trapped electrons stay on some of the same metals. An ionised one often settles at another site, and its main level then includes that move. Annealing, which wasn't done, would let an ionised one find lower sites and the glass close up further about it, and so raise its levels. A hop moves an O or H by over 1.5 Å to another site, or changes what an H is bonded to. It keeps any trapped electrons at every minimum and saddle on its way, and in r²SCAN has a barrier back of at least 0.15 eV. Its barrier is r²SCAN's highest saddle over the start, with no zero-point energy or correction for images. Where it has several, those within 0.1 eV of that one were tested too, and some lower ones, as where its prefactor is large. Its rate adds the waiting time over any of them that lengthens the wait by a quarter or more in some method. An untested one may still be the slowest. A rate is along that one way, and counts no time in any minimum but the start. A hop's end may fall further. A single hop may be undone, so these aren't the activation energies of diffusion. Climbing-image nudged elastic bands (NEBs) ran towards the likeliest neighbouring minima. A saddle was sought at each hump, and any that converged was relaxed down both sides, until saddles, or NEBs with no hump, joined the two ends, or a few rounds had run. The lowest hops found are given, with each sort of end in turn. Rates are from harmonic transition-state theory with quantum modes and no thermal expansion, times Skodje and Truhlar's tunnelling factor for a parabolic barrier. A prefactor is one saddle's rate divided by exp(−barrier/kT), so it includes the zero-point energy, which the barrier leaves out. Every method's rate has r²SCAN's prefactor, in which any other mode within 15 cm⁻¹ of zero counts as 15. The modes are the whole cell's, at the lower cutoff. Structures and charges are r²SCAN's. In, Ga and Zn count as bonded to O within 2.65, 2.35 and 2.5 Å, and to H within 2.45, 2.2 and 2.25. A bond to O is broken or made if it passes that by 0.15 Å on both sides. Coordinates are in Å from the O, the vacant site, the H or the middle of two H.", "film's_making": "The film is modelled by 7 cubic, periodic and stoichiometric cells of 174 atoms, with no surface and no hydrogen of their own. A learned potential cooled each from a melt, at 30 K/ps from 1,900 to 700 K, at no pressure. Most compositions were cooled more slowly, but those like this one then tend to crystallise. 1 more of this film's cells was dropped for beginning to crystallise. r²SCAN relaxed the cells to zero pressure, though a cube keeps a shear stress of about 1 GPa, and aged them: it put a vacancy (neutral, and +2) or a proton at each O, or a hydride beside each metal atom, relaxed, undid that and relaxed again, and kept any form that was over 0.04 eV lower with no O–O or metal–metal bond. A wider search can still find lower ones. A sputtered or ALD film isn't made so, and its structure may differ.", "known_errors": "At 34 sites r²SCAN's search was repeated with twice the effort and another seed. Of their 50 lowest barriers, 37 stayed within 0.05 eV. The rest moved by a median of 24%, and three several-fold, mostly as the defect began in another form. At the full cutoff and with opposite finite differences, 12 hops' r²SCAN prefactors moved by 0.08 of a decade (root mean square; 20%), but the harmonic approximation itself wasn't tested. Converged again in cells eight times as large, in r²SCAN at the lower cutoff, 61 barriers moved by 0.10 eV (root mean square; 12% of their mean), and most where the defect rearranges the film widely. Nine more had saddles whose filled level lay over r²SCAN's conduction edge or within 0.3 eV of it, and at least four of those ionised. Even with their electrons kept at the defect, the nine fell by 25% on average (17% in HSE06 at those structures), and two by over 75%. At the same structures, 31 r²SCAN barriers differed in VASP by 0.05 eV (root mean square; 6%). Against the RPA at the same structures, 36 barriers of defects with H were on average 12% lower in r²SCAN, and 7 to 8% in HSE06 and DD-PBE0, while HISS's scattered by 12%. For 24 of bare vacancies, the root mean square difference was 5% in HSE06 and DD-PBE0, 10% in r²SCAN and 14% in HISS. ", "lab_check": "We found no measured barrier or rate that is known to be this defect's, so these values are unchecked. Models of films' anneals and transistors' drift that were built on like calculations have missed their tests against measurements.", "cell": {"atoms": "In60 Zn12 O102", "side_Å": 13.24, "film's_density_g/cm³": 6.63}, "site": "cell 6, site 101 (In3), an O that was chosen at random, apart from its cell's others", "charges": [{"charge": "+2", "start": {"vacant_O_site_in_the_perfect_film,_which_isn't_the_chosen_one": {"its_metals_(and_how_many_O_each_has)": "In at 2.08 Å (5 O), In at 2.12 Å (6 O), In at 2.15 Å (6 O)", "Bader_charge_e": -1.28, "electron's_potential_energy_over_the_mean_at_O_eV": 0.84}}, "search": "18 relaxations at neighbouring places, 31 NEBs and 33 saddles, after pooling with another search in this cell", "hops": [{"hop": "the vacancy moves", "saddles_on_the_way": 1, "film's_change": {"furthest_move": "O by 2.15 Å", "move_over_0.5_Å": "7 O, 1 Zn and 2 In", "bonds_broken": "7 In–O and 2 Zn–O", "bonds_made": "5 In–O and 2 Zn–O"}, "saddle": {"its_unstable_mode_moves_most": "O", "moving_O's_metals": "Zn at 1.87 Å (4 O), In at 2.06 Å (6 O), In at 2.27 Å (5 O)", "atoms_within_3.5_Å_of_the_moving_O_xyz": "O 0.00 0.00 0.00; Zn -1.20 -0.21 -1.42; In 0.82 1.88 0.16; In 0.77 -1.51 1.51; O 1.90 0.26 1.84; O -1.35 -2.16 -1.45; O -1.20 -1.84 2.04; O -0.07 0.32 -3.01; O 2.56 -1.43 -0.79; In 1.88 -0.31 -2.39; O 2.57 1.37 -1.07; O -0.01 2.42 2.10; O -2.89 0.77 -1.60; O -0.72 3.40 -0.36", "imaginary_wavenumber_cm⁻¹": 52}, "end": {"metals_about_the_emptied_site": "In2Zn"}, "end_over_the_start_eV": {"r²SCAN": 0.01, "HSE06": -0.01, "DD-PBE0": -0.01, "HISS": -0.02, "HSE06, relaxed": -0.01}, "barrier_eV": {"r²SCAN": 0.54, "HSE06": 0.58, "DD-PBE0": 0.58, "HISS": 0.62}, "barrier's_range_across_methods": {"eV": 0.08, "percent_of_their_mean": 14}, "zero-point_change_eV": -0.01, "rates": {"100 °C": {"prefactor_THz": 9.0, "log10_of_the_rate_per_second": {"r²SCAN": 5.6, "HSE06": 5.1, "DD-PBE0": 5.1, "HISS": 4.5}, "range_in_decades": 1.1}, "250 °C": {"prefactor_THz": 9.0, "log10_of_the_rate_per_second": {"r²SCAN": 7.7, "HSE06": 7.3, "DD-PBE0": 7.4, "HISS": 6.9}, "range_in_decades": 0.8}, "400 °C": {"prefactor_THz": 8.9, "log10_of_the_rate_per_second": {"r²SCAN": 8.9, "HSE06": 8.6, "DD-PBE0": 8.6, "HISS": 8.3}, "range_in_decades": 0.6}}, "notes": ["At the saddle, relaxing in HSE06 led to another structure, with a move of 0.7 Å, so that has no value."]}, {"hop": "the vacancy moves", "saddles_on_the_way": 1, "film's_change": {"furthest_move": "O by 2.31 Å", "move_over_0.5_Å": "1 O", "bonds_broken": "2 In–O", "bonds_made": "2 In–O"}, "saddle": {"its_unstable_mode_moves_most": "O", "moving_O's_metals": "In at 2.00 Å (5 O), In at 2.06 Å (5 O)", "atoms_within_3.5_Å_of_the_moving_O_xyz": "O 0.00 0.00 0.00; In -1.23 0.76 1.38; In 0.87 -1.21 -1.43; In -2.42 0.45 -1.39; O -0.39 -2.76 -0.82; O -2.97 -0.43 0.46; O -2.11 2.19 -0.03; O 2.87 -0.99 -0.61; O 0.89 0.06 -3.06; O -0.17 2.23 2.31", "imaginary_wavenumber_cm⁻¹": 148}, "end": {"metals_about_the_emptied_site": "In3"}, "end_over_the_start_eV": {"r²SCAN": 0.95, "HSE06": 0.93, "DD-PBE0": 0.93, "HISS": 0.95, "HSE06, relaxed": 0.93}, "barrier_eV": {"r²SCAN": 1.11, "HSE06": 1.09, "DD-PBE0": 1.09, "HISS": 1.12, "HSE06, relaxed": 1.09}, "barrier's_range_across_methods": {"eV": 0.03, "percent_of_their_mean": 3}, "zero-point_change_eV": 0.0, "rates": {"100 °C": {"prefactor_THz": 5.4, "log10_of_the_rate_per_second": {"r²SCAN": -2.2, "HSE06": -2.0, "DD-PBE0": -2.1, "HISS": -2.4, "HSE06, relaxed": -2.1}, "range_in_decades": 0.4}, "250 °C": {"prefactor_THz": 5.6, "log10_of_the_rate_per_second": {"r²SCAN": 2.1, "HSE06": 2.2, "DD-PBE0": 2.2, "HISS": 2.0, "HSE06, relaxed": 2.2}, "range_in_decades": 0.3}, "400 °C": {"prefactor_THz": 5.7, "log10_of_the_rate_per_second": {"r²SCAN": 4.5, "HSE06": 4.6, "DD-PBE0": 4.6, "HISS": 4.4, "HSE06, relaxed": 4.6}, "range_in_decades": 0.2}}}, {"hop": "the vacancy moves", "saddles_on_the_way": 2, "at_the_highest": "a rearrangement on the way", "film's_change": {"furthest_move": "O by 2.51 Å", "move_over_0.5_Å": "3 O", "bonds_broken": "4 In–O", "bonds_made": "5 In–O"}, "saddle": {"its_unstable_mode_moves_most": "O", "moving_O's_metals": "In at 2.07 Å (5 O), In at 2.21 Å (6 O)", "atoms_within_3.5_Å_of_the_moving_O_xyz": "O 0.00 0.00 0.00; In 1.74 -1.10 0.26; In -0.47 1.26 -1.75; In -2.66 -0.33 -0.42; In 0.35 1.54 2.32; O -2.22 1.76 -0.50; O 2.97 0.76 -0.03; O 0.56 2.85 -1.03; O 0.96 -2.96 -0.36; O -2.53 -1.40 1.38; O -1.71 1.37 2.48; In -0.20 -2.75 -2.01", "imaginary_wavenumber_cm⁻¹": 123}, "end": {"metals_about_the_emptied_site": "In3"}, "end_over_the_start_eV": {"r²SCAN": 0.37, "HSE06": 0.46, "DD-PBE0": 0.46, "HISS": 0.59, "HSE06, relaxed": 0.48}, "barrier_eV": {"r²SCAN": 1.23, "HSE06": 1.36, "DD-PBE0": 1.35, "HISS": 1.57, "HSE06, relaxed": 1.37}, "barrier's_range_across_methods": {"eV": 0.34, "percent_of_their_mean": 25}, "zero-point_change_eV": -0.06, "other_saddles_that_slow_it": [{"over_r²SCAN's_highest_eV": {"r²SCAN": 0.0, "HSE06": -0.05, "DD-PBE0": -0.05, "HISS": -0.13}, "imaginary_wavenumber_cm⁻¹": 149, "zero-point_change_eV": -0.04, "prefactor_THz": {"100 °C": 95.0, "250 °C": 86.0, "400 °C": 82.0}}], "rates": {"100 °C": {"prefactor_THz": 66.0, "log10_of_the_rate_per_second": {"r²SCAN": -3.0, "HSE06": -4.6, "DD-PBE0": -4.5, "HISS": -7.4, "HSE06, relaxed": -4.8}, "range_in_decades": 4.4}, "250 °C": {"prefactor_THz": 55.0, "log10_of_the_rate_per_second": {"r²SCAN": 1.7, "HSE06": 0.6, "DD-PBE0": 0.6, "HISS": -1.4, "HSE06, relaxed": 0.4}, "range_in_decades": 3.1}, "400 °C": {"prefactor_THz": 51.0, "log10_of_the_rate_per_second": {"r²SCAN": 4.3, "HSE06": 3.4, "DD-PBE0": 3.5, "HISS": 1.9, "HSE06, relaxed": 3.3}, "range_in_decades": 2.4}}, "notes": ["Its rates count the other saddle given too, while the barrier and the prefactor beside them are those of r²SCAN's highest alone. A height over it is from single points at both saddles, as the search left them, with spin tested only at a narrow gap. Relaxed HSE06 takes HSE06's."]}, {"hop": "the vacancy moves", "saddles_on_the_way": 1, "film's_change": {"furthest_move": "O by 2.96 Å", "move_over_0.5_Å": "3 O", "bonds_broken": "3 In–O", "bonds_made": "3 In–O"}, "saddle": {"its_unstable_mode_moves_most": "O", "moving_O's_metals": "In at 2.02 Å (5 O), In at 2.05 Å (5 O), In at 2.65 Å (6 O)", "atoms_within_3.5_Å_of_the_moving_O_xyz": "O 0.00 0.00 0.00; In -1.94 0.50 0.17; In 1.59 -1.30 -0.11; In -0.20 0.26 -2.63; O 1.80 -0.19 -1.98; O -1.35 1.83 -1.45; In -0.43 0.45 2.82; O 0.38 -2.85 0.57; O -1.42 2.10 1.53; O -2.25 -0.50 2.03; O 0.92 -1.15 2.98; In -0.48 3.34 -0.05", "imaginary_wavenumber_cm⁻¹": 180}, "end": {"metals_about_the_emptied_site": "In3"}, "end_over_the_start_eV": {"r²SCAN": 0.93, "HSE06": 1.09, "DD-PBE0": 1.09, "HISS": 1.34, "HSE06, relaxed": 1.1}, "barrier_eV": {"r²SCAN": 1.52, "HSE06": 1.7, "DD-PBE0": 1.69, "HISS": 1.96, "HSE06, relaxed": 1.7}, "barrier's_range_across_methods": {"eV": 0.44, "percent_of_their_mean": 26}, "zero-point_change_eV": -0.06, "rates": {"100 °C": {"prefactor_THz": 130.0, "log10_of_the_rate_per_second": {"r²SCAN": -6.4, "HSE06": -8.8, "DD-PBE0": -8.7, "HISS": -12.4, "HSE06, relaxed": -8.9}, "range_in_decades": 6.0}, "250 °C": {"prefactor_THz": 100.0, "log10_of_the_rate_per_second": {"r²SCAN": -0.6, "HSE06": -2.3, "DD-PBE0": -2.3, "HISS": -4.9, "HSE06, relaxed": -2.4}, "range_in_decades": 4.3}, "400 °C": {"prefactor_THz": 94.0, "log10_of_the_rate_per_second": {"r²SCAN": 2.6, "HSE06": 1.3, "DD-PBE0": 1.3, "HISS": -0.7, "HSE06, relaxed": 1.2}, "range_in_decades": 3.3}}}]}], "note_on_the_runs": "A run of rough relaxations has up to four, with the time of all and the steps of the longest.", "run_times": ["rough r²SCAN relaxations of a search, in our DFT code, 2 runs (173 atoms): 154 to 171 s each on 8 vCPUs (AMD EPYC).", "rough r²SCAN relaxations of a search, in our DFT code, 4 runs (173 atoms): 217 to 807 s each on 4 vCPUs (AMD EPYC, Intel Xeon).", "rough r²SCAN bands, with their saddles and descents, in our DFT code, 26 runs (173 atoms): 354 to 3,873 s each on 8 vCPUs (AMD EPYC, AMD EPYC 9755, Intel Xeon).", "rough r²SCAN bands, with their saddles and descents, in our DFT code, 5 runs (173 atoms): 457 to 1,258 s each on 4 vCPUs (AMD EPYC, Intel Xeon).", "a rough r²SCAN saddle and its descents, in our DFT code, 2 runs (173 atoms): 517 to 748 s each on 4 vCPUs (AMD EPYC 9755, Intel Xeon).", "r²SCAN saddle search and single point, in our DFT code, 4 runs (173 atoms): 235 to 565 s each on 8 vCPUs (AMD EPYC, AMD EPYC 9755, Intel Xeon).", "single points in HSE06, DD-PBE0, HISS, with the search for lower states, in our DFT code, 8 runs (173 atoms): 39 to 64 s each on one H100.", "HSE06 saddle search and single point, in our DFT code, 4 runs (173 atoms): 34 to 70 s each on one H100.", "r²SCAN relaxation and single point, in our DFT code, 4 runs (173 atoms): 168 to 718 s each on 8 vCPUs (AMD EPYC, Intel Xeon).", "HSE06 relaxation and single point, in our DFT code, 4 runs (173 atoms): 21 to 23 s each on one H100.", "the whole cell's rough r²SCAN force constants, by finite differences, in our DFT code, 6 runs (173 atoms): 194 to 273 s each on one H100.", "single points in r²SCAN, HSE06, DD-PBE0, HISS, with the search for lower states, in our DFT code, 2 runs (173 atoms): 40 to 45 s each on one H100."]}